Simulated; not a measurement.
{"property": "ideal tensile strength", "host": "FeAl", "host_structure": "B2", "load": "tension along [1 0 0]", "series": ["Ideal strengths of B2 FeAl", "The ideal strength of B2 crystals in tension along [1 0 0]"], "definition": "The crystal is stretched along [1 0 0], which is z, with its atoms and the other five stresses relaxed. The x axis is along [0 1 0]. The ideal strength is the first peak of the true stress against the engineering strain, along a path that keeps the cell's periodicity and the symmetry that the load leaves. It is an upper bound for a crystal with no defects, and real ones usually fail far below it.", "method": "r²SCAN, PBEsol and RPBE each relaxed the crystal and followed its own path, in VASP 6.6.1 (a patched build), in a cell of 2 atoms with 6,750 k-points and Methfessel–Paxton smearing of 0.2 eV. All values are from plane waves to 600 eV and the PAW datasets Fe_sv_GW and Al. Stresses were corrected for the basis's Pulay stress. An optimiser of ours relaxed whatever the load's symmetry leaves free, until what was left should change the stress by about 1% or 0.02 GPa, though a point, even the peak, can be some 6% high where the crystal is about to give way. The highest point was then nudged, within that symmetry, and relaxed again more tightly. A fall of under 2% or 0.12 GPa isn't counted as a peak. The peak is the highest calculated point, so its strain can be off by half a step, and its stress can be about 2% low. The runs had no spin. r²SCAN's path was tested near its highest stress, and further back if it was unstable there. The test took the phonons by finite displacements (Phonopy), at the 16 wavevectors of a supercell of 32 atoms with 216 k-points, and long waves in every direction from the elastic constants under that stress. It misses instabilities at other wavevectors, and any that has healed by that strain. Wavevectors are in the conventional cell's reciprocal vectors. There is no spin–orbit coupling, zero-point motion or temperature.", "known_errors": "On the cases calculated so far, the main method missed its check against published measurements, most of them taken from abstracts or at second hand: the limit in tension should be at least the strength of the best whiskers, nanowires and sheets, and was 2.4 times that at the median of 31 axes. But it was over 10% below in 5, mostly fcc metals along [1 1 0], whose measurements are themselves doubtful. Over all, the order was right in 84% of the pairs whose measurements differ by over 30%. In a sample of cases, a finer k-mesh with less smearing moved most peaks by under 1%, but several metals' by up to 7%. Where a curve pauses, the mesh can also decide whether that pause counts as the first peak, and so change the value severalfold. Single points in a second code, our DFT code, on the same structures gave most peak stresses within 2%, and all over 1 GPa within 6%. A metal's first slope is less certain than its peak. ", "doubts": ["r²SCAN gives the unstrained FeAl moments of up to 0.84 μB, which lower it by 41 meV an atom. It isn't a ferromagnet, so that was taken as the functional's error, and its own atoms were given no moments.", "Some of these results are doubtful; see the notes after them."], "peak_stress_GPa": {"r2SCAN": 23.2, "PBEsol": 17.8, "RPBE": 16.1}, "agreement": "The methods span 7.1 GPa, or 37% of their mean size.", "strain_at_the_peak_percent": {"r2SCAN": 17.5, "PBEsol": 15.0, "RPBE": 15.0}, "how_the_path_ends": {"r2SCAN, PBEsol and RPBE": "The stress passes through a smooth peak."}, "earlier_instability": "In r²SCAN the path becomes unstable at about 5.4% strain and 9.3 GPa, which is 40% of its highest stress, by a soft phonon at q = (0.5, 0, 0.5). Beyond that the crystal would leave this path. It may fail there, or turn into a less symmetric form that carries more, which wasn't followed.", "peak_stress_over_modulus_under_this_load_r2SCAN": 0.115, "unstrained_crystal": {"space_group": "Pm-3m (221)", "conventional_cell_to_which_the_indices_refer": {"r2SCAN": {"a_ang": 2.84}, "PBEsol": {"a_ang": 2.842}, "RPBE": {"a_ang": 2.89}}, "modulus_under_this_load_from_the_elastic_constants_r2SCAN_GPa": 201, "the_same_from_a_parabola_through_the_path's_first_three_points_r2SCAN_GPa": 197, "structure_r2SCAN": {"cell_ang": [[0.0, 0.0, 2.84], [2.84, 0.0, 0.0], [0.0, 2.84, 0.0]], "atoms_ang": ["Fe 0.000 0.000 0.000", "Al 1.420 1.420 1.420"]}}, "path_r2SCAN": {"columns": ["strain_percent", "stress_GPa", "energy_meV_per_atom", "volume_change_percent", "strain_along_x_percent", "strain_along_y_percent", "the_Fe–Fe_bond_that_stretches_most_ang"], "rows": ["0.0 | 0.03 | 0.0 | 0.0 | 0.0 | 0.0 | 2.84", "1.0 | 1.96 | 0.7 | 0.3 | -0.3 | -0.3 | 2.868", "2.5 | 4.71 | 4.2 | 0.9 | -0.8 | -0.8 | 2.911", "5.0 | 8.78 | 16.1 | 1.7 | -1.6 | -1.6 | 2.982", "7.5 | 12.4 | 34.3 | 2.6 | -2.3 | -2.3 | 3.053", "10.0 | 15.6 | 58.2 | 3.6 | -3.0 | -3.0 | 3.124", "12.5 | 18.5 | 86.7 | 4.5 | -3.6 | -3.6 | 3.195", "15.0 | 21.0 | 119.2 | 5.5 | -4.2 | -4.2 | 3.266", "17.5 | 23.2 | 155.4 | 6.4 | -4.8 | -4.8 | 3.337", "20.0 | 22.3 | 192.7 | 6.7 | -5.7 | -5.7 | 3.408"]}, "tests_of_stability_r2SCAN": {"columns": ["strain_percent", "lowest_phonon", "stiffness_of_the_softest_long_wave_GPa"], "rows": ["5.0 | 0.89 THz at q = (0.5, 0, 0.5) | 68.6", "7.5 | 2.17i THz at q = (0.5, 0, 0.5) | 65.6", "10.0 | 3.12i THz at q = (0.5, 0, 0.5) | 62.5", "17.5 | 4.68i THz at q = (0.5, 0, 0.5) | 35.9"]}, "path_PBEsol_strain_percent_and_stress_GPa": "0.0 0.01; 1.0 1.86; 2.5 4.47; 5.0 8.3; 7.5 11.6; 10.0 14.4; 12.5 16.7; 13.8 17.6; 15.0 17.8; 16.2 17.3; 17.5 16.2", "path_RPBE_strain_percent_and_stress_GPa": "0.0 0.01; 1.0 1.65; 2.5 3.93; 5.0 7.29; 7.5 10.2; 10.0 12.6; 12.5 14.8; 15.0 16.1; 16.2 15.8; 17.5 14.9", "at_the_highest_stress_r2SCAN": {"space_group": "P4/mmm (123)", "stresses_xx_yy_zz_yz_xz_xy_GPa_tension_positive": [-0.01, -0.01, 23.2, 0.0, 0.0, 0.0], "bonds_in_the_cell_with_their_lengths_unstrained_and_here_ang": ["1 Fe–Fe: 2.84 to 3.34", "1 Al–Al: 2.84 to 3.34", "8 Fe–Al: 2.46 to 2.54", "2 Fe–Fe: 2.84 to 2.70", "2 Al–Al: 2.84 to 2.70"], "structure": {"cell_ang": [[0.0, 0.0, 3.337], [2.702, 0.0, 0.0], [0.0, 2.702, 0.0]], "atoms_ang": ["Fe 0.000 0.000 0.000", "Al 1.351 1.351 1.668"]}}, "notes_on_the_results": {"doubts": ["At the highest stress, r²SCAN has a state with moments of up to 1.66 μB that is 275.6 meV an atom lower. On the same structure its stress is about -0.62 GPa, against 23.2 without spin."]}, "run_times": ["r²SCAN relaxation of the crystal, in VASP (2 atoms): 141 s on 16 vCPUs (AMD EPYC).", "r²SCAN relaxations along the path, in VASP (2 atoms): 555 s on 16 vCPUs (AMD EPYC).", "r²SCAN single point at the peak, and a trial of moments, in VASP (2 atoms): 114 s on 16 vCPUs (Intel Xeon).", "r²SCAN phonons and stiffness of the unstrained crystal, in VASP (32 atoms): 2,928 s on 32 vCPUs (AMD EPYC).", "r²SCAN phonons and stiffness of the strained crystal, in VASP, 4 runs (32 atoms): 5,353 to 7,072 s each on 32 vCPUs (AMD EPYC, Intel Xeon).", "PBEsol relaxation of the crystal, in VASP (2 atoms): 16 s on 16 vCPUs (Intel Xeon).", "PBEsol relaxations along the path, in VASP (2 atoms): 180 s on 16 vCPUs (AMD EPYC).", "RPBE relaxation of the crystal, in VASP (2 atoms): 35 s on 16 vCPUs (AMD EPYC).", "RPBE relaxations along the path, in VASP (2 atoms): 236 s on 16 vCPUs (AMD EPYC)."]}